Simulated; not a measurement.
{"series": "The slip by 1/3[1 -1 0 0] on (0 0 0 1), in the glide set in 6H-SiC, by free carriers", "what_changes": "the free carriers", "about": "These values are gathered from the members' own records, and the series may have further members that aren't given here. A pair of members is compared in the methods that have both. The methods disagree on it if two put it in opposite orders, each by more than any stated margin, and it's otherwise too close to tell if one is within that margin. Signs are counted likewise. A percentage is null where the mean size is within the margin. Agreement between methods doesn't show that they're right.", "quantities": [{"quantity": "the highest energy on the straight path, in mJ/m²", "methods_and_checks": [{"for": ["10×10²⁰ free electrons per cm³", "2×10²⁰ free electrons per cm³", "2×10²⁰ free holes per cm³", "10×10²⁰ free holes per cm³"], "about": "r²SCAN relaxed a member in the DFT code, with plane waves and PAW, and any other functional is a single point on that structure, scaled to its own volume but for HSE06 and TASK. The carriers have a uniform background of opposite charge in place of dopants, in the neutral crystal's lattice. The smearing weakens their binding, and a deep level can draw only on the carriers of this short cell. The energy of slip hasn't been checked against measurements. The effect of strain or of carriers hasn't been checked against measurements."}, {"for": ["none"], "about": "r²SCAN relaxed a member in the DFT code, with plane waves and PAW, and any other functional is a single point on that structure, scaled to its own volume but for HSE06 and TASK. The energy of slip hasn't been checked against measurements."}], "members": [{"member": "10×10²⁰ free electrons per cm³", "r2SCAN": 3038.0, "HSE06": 3101.0, "PBEsol": 2925.0, "LDA": 3017.0}, {"member": "2×10²⁰ free electrons per cm³", "r2SCAN": 3082.0, "HSE06": 3148.0, "PBEsol": 2957.0, "LDA": 3052.0}, {"member": "none", "r2SCAN": 3104.0, "HSE06": 3178.0, "PBEsol": 2969.0, "LDA": 3066.0}, {"member": "2×10²⁰ free holes per cm³", "r2SCAN": 2915.0, "HSE06": 2963.0, "PBEsol": 2807.0, "LDA": 2899.0}, {"member": "10×10²⁰ free holes per cm³", "r2SCAN": 2547.0, "HSE06": 2519.0, "PBEsol": 2470.0, "LDA": 2556.0}], "agreement": {"margin": 5.0, "all methods": {"on_each_member's_sign": {"agree": 5, "disagree": 0}, "on_each_pair's_order": {"agree": 10, "disagree": 0}}, "HSE06 against r2SCAN": {"on_each_member's_sign": {"agree": 5, "disagree": 0}, "on_each_pair's_order": {"agree": 10, "disagree": 0}, "mean_difference": 44.6, "mean_absolute_difference_as_percent_of_the_mean_size": 1.9, "mean_absolute_difference_in_changes_between_members_as_percent_of_their_mean_size": 17.3}, "PBEsol against r2SCAN": {"on_each_member's_sign": {"agree": 5, "disagree": 0}, "on_each_pair's_order": {"agree": 10, "disagree": 0}, "mean_difference": -112.0, "mean_absolute_difference_as_percent_of_the_mean_size": 3.8, "mean_absolute_difference_in_changes_between_members_as_percent_of_their_mean_size": 10.4}, "LDA against r2SCAN": {"on_each_member's_sign": {"agree": 5, "disagree": 0}, "on_each_pair's_order": {"agree": 10, "disagree": 0}, "mean_difference": -19.2, "mean_absolute_difference_as_percent_of_the_mean_size": 0.8, "mean_absolute_difference_in_changes_between_members_as_percent_of_their_mean_size": 8.4}}}]}